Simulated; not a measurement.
{"formula": "Ca3Zn", "space_group": "Pnma", "property": "plasma frequency and Fermi velocity", "method": {"name": "r²SCAN", "program": "The DFT code and BoltzTraP2 26.3.1", "known_error": "In our tests on 28 metals, its plasma frequencies missed the measured ones by 13% in the median and were mostly too high, most of all in the magnets Fe and FeSn, at 1.7 and 2.6 times the measured."}, "notes": ["BoltzTraP2 interpolated the bands from 1190 irreducible k-points. The sums over the Fermi surface are at 300 K, without spin–orbit coupling. The plasma frequency is Drude's, unscreened. All electrons are taken to have one mean free path λ, which isn't calculated. Correlations that make electrons heavier are left out."], "structure": {"cell": {"a": 7.916, "b": 10.221, "c": 6.805}, "sites": [["Ca", "4c", 0.0335, 0.25, 0.1371], ["Ca", "8d", 0.1772, 0.0625, 0.66], ["Zn", "4c", 0.381, 0.25, 0.9435]], "relaxed_in": "r²SCAN", "starting_structure": "a guess, made by putting other elements into another crystal's structure, and relaxing or resizing it with learned potentials"}, "values": {"plasma_frequency_eV": 2.59, "rms_fermi_velocity_1e5_m_per_s": 3.08, "resistivity_times_mean_free_path_1e-16_ohm_m2": 24.2, "lowest_plasma_frequency_eV": 2.39, "highest_plasma_frequency_eV": 2.71, "resistivity_times_mean_free_path_along_best_axis_1e-16_ohm_m2": 22.4, "resistivity_times_mean_free_path_along_worst_axis_1e-16_ohm_m2": 28.5}, "ground_state": {"method": "r²SCAN", "program": "dft", "energy_above_hull_meV_per_atom": 5, "magnetic_order": "none"}, "notes_on_the_results": {"notes": ["The plasma frequency is 2.71 eV along a, 2.65 along c and 2.39 along b, with a root mean square of 2.59. On their own k-mesh, these sums have 0.93 states per eV and atom at the Fermi level.", "The resistivity times λ is 22.4 × 10⁻¹⁶ Ω m² along c, 22.6 along a and 28.5 along b, with a harmonic mean of 24.2."]}, "run_times": {"this_property": ["r²SCAN single point with band energies, 9 runs (16 atoms, 90 k-points): from 15 s (bands at 36 k-points) to 77 s (bands at 1,190 k-points) on 16 vCPUs, summing to 5.3 min.", "BoltzTraP2, band interpolation and Boltzmann transport, 5 runs (16 atoms): from 3 s (10 bands, 36 irreducible k-points) to 9 s (12 bands, 1,190 irreducible k-points) on 4 vCPUs (Intel Xeon), summing to 24 s.", "Together these used 87 vCPU-minutes."]}}